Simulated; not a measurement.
{"series": "Thermal ALD from Ir(EtCp)(chd) and O3 and then H2", "what_changes": "the film or its face", "about": "These values are gathered from the members' own records, and the series may have further members that aren't given here. A pair of members is compared in the methods that have both. The methods disagree on it if two put it in opposite orders, each by more than any stated margin, and it's otherwise too close to tell if one is within that margin. Signs are counted likewise. A percentage is null where the mean size is within the margin. Agreement between methods doesn't show that they're right.", "quantities": [{"quantity": "the lowest temperature at which the film grows, limited or not, in K", "methods_and_checks": ["Our own mean-field simulations of thermal ALD on one face of the film, every 25 °C from 50 to 650 °C, with rate constants from plane-wave DFT: rev-vdW-DF2's structures and vibrations, and each functional's single points. Doses are 10 Pa of the precursor for 2 s and 100 Pa of each co-reactant for 10 s. optB88-vdW is close kin to rev-vdW-DF2, and RPBE has no dispersion, which can give a molecule a false barrier to landing. The model has only the film's own surface and buries free carbon only where a quantity says so, so it can miss the decomposition that ends a real window. It assumes that by-products never return, so that an uphill cycle can run, that a dose of Si or B limits itself, and that just one layer of a compound film can react in a cycle, and mixes freely. It also assumes that H and a co-reactant's own species don't crowd the precursor's, though in DFT's layers they do. Many windows rest on that, so a note gives rev-vdW-DF2's value with shared crowding where it differs. Each cycle has its own list of steps, whose choice can change a carbon-bearing precursor's growth hundreds of times, and decide whether there is any. A full layer can jam, since a step's products need their whole size in it, which can give a false lack of growth. Growth can be very sensitive to those sizes: making one residue 7% smaller cut one cycle's a hundredfold, and giving fragments that differ only in H their own sizes, in place of one, moved some onsets by over 200 K, in several functionals alike. Growth counts as the film's where it's near its composition, the precursor doesn't go on depositing with its residues, and no one foreign solid stays favoured, with over one atom a nm² of its foreign elements on the face, through all the doses (in unlimited growth, the precursor's) of the last cycle, or of most of the last ones where they swing. One usually is after some dose, so a real film may be impure. Growth doesn't count as self-limited where a longer dose of the precursor, or of a co-reactant with Al or Zn, was found to raise the deposit steeply, to several layers. All four functionals put every checked deposition from a halide, a carbonyl or RuO4 too far uphill, by about half of its enthalpy's mean size, so a lack of growth, or etching, may be false even where they agree. This model missed our pass mark against published processes (70% of each outcome right, and temperatures within 50 K, better than guessing their median and 75% in order). So did an earlier version, whose cases guided its changes. It ran at its own doses, on flat faces, and is fitted to no case, but wasn't built blind to any. Growth counted, self-limited or not, at any temperature that the paper tried, unless one foreign solid stayed favoured. The figures are rev-vdW-DF2's. Its new cases are too few for a pass. Of 6 processes that grew the metal, it grew it in 3, but all of those are just old cases with one more dose. In 6 that grew an oxide or a nitride, it grew no metal, but nothing else either. For 7 precursors, its temperatures of decomposition were a mean 219 K from the published ones (42% of the absolute temperature; +162 K with its sign), or 120 K (23%; +40 K) if their carbon can become graphite, against 85 K for guessing their median. Many of the published ones are only upper bounds, and one is disputed. On the old cases, which are no test of the changes, it grew the metal in 19 of the 24 that did (RPBE in 4, and rev-vdW-DF2 in 2 if every adsorbate crowds every other), and wrongly in 3 of the 11 that didn't. It was off by 78 K (16%; +58 K) in 18 lowest reported temperatures of growth, against 47 K for guessing, and by 267 K (50%; +255 K) in 8 of decomposition, or 126 K (24%; +37 K) with graphite, against 86 K. Temperatures outside 50 to 650 °C count as those ends, and without graphite 9 of the 15 precursors didn't decompose below 650 °C. Most of the processes that grew the metal burn the ligands of Ru, Rh or Ir, and none confirms the model's growth from a chloride, or of a silicide or an aluminide. The model also missed our pass mark on published processes for Co, Cu, Ni, Pt, W and four nitrides, with no silicide or aluminide among them. They were listed beforehand, but the model was then changed after runs on closely related cycles, and a few weren't calculated. In rev-vdW-DF2 it grew the metal in 13 of 15 that did (7 if every adsorbate crowds every other, and 4 in RPBE), though two of those were only a Cu precursor's own decomposition. The count stayed at 13 until more of nitrogen's steps were added, which made it 14, but that came after these results had been seen, so the gain is no test. It grew the metal in just 2 of 12 more that had been set aside as poorer tests. It grew a conducting nitride in 2 of 10 that did, and only from 450 °C. Of 28 that gave an oxide, another nitride or nothing, it wrongly grew the conductor in 11 (4 with that crowding), and nothing in 14. With O₂ or O₃ as the only co-reactant, all 12 processes of Co, Cu, Ni and W really gave oxides, but it gave the metal in 7. It was off by a mean 122 K (23% of the absolute temperature; +89 K with its sign) in 11 lowest reported temperatures of growth, most of all on the nitrides, against 79 K for guessing their median. In 11 temperatures of decomposition, many only bounds and none on Cu or Ni, it was off by 264 K (51%; +264 K), or 135 K (26%; +84 K) with graphite, against 66 K. Those figures count as 650 °C the 2 that didn't grow below that, and the 7 that didn't decompose (1 with graphite)."], "members": [{"member": "Ir(100)", "note": "None up to 923 K in RPBE. Perhaps lower in rev-vdW-DF2 and optB88-vdW. At 200 °C rev-vdW-DF2 favours solid C after Ir(EtCp)(chd), by 0.35 eV an atom; and IrO2 after O3, by 0.51 eV an atom. The model keeps such atoms on top, for another dose to remove, so a real film may be less pure, or that solid. The precursor's carbon has no sink in the model's main runs, so any that stays shuts the face, and limits the growth by assumption. A lack of deposition by the precursor alone, or a window's upper end, is therefore no sign that it's stable. In the other limit, if its carbon can also become graphite with no barrier, which may be too easy, the precursor alone first goes on depositing at 300 °C in rev-vdW-DF2. Only bare C atoms and chains become graphite, so any other fragments can jam the face, and delay that by over 100 K. IrO2 or IrO3 leaves as fast as its vapour pressure in the model allows at 325 to 650 °C in rev-vdW-DF2; 500 to 650 °C in r²SCAN+rVV10; 350 to 650 °C in optB88-vdW. That rate is an upper bound, and the pressure can be several powers of ten off, so any etching, onset or end of growth there is unsure. At 200 °C in r²SCAN+rVV10 the cycles don't settle, but swing, and their mean is given. Such swings need the model's uniform layer, and may not be real. Up to 400 °C the film is etched as IrO3 in only some functionals (375 to 400 °C in rev-vdW-DF2; 400 °C in optB88-vdW; 50 to 400 °C in RPBE), so that may be their error. At 50 °C that gas's vapour pressure is about 1e-21 Pa in rev-vdW-DF2, 1e-30 Pa in r²SCAN+rVV10, 1e-22 Pa in optB88-vdW and 1e2 Pa in RPBE.", "rev-vdW-DF2": 323.0, "r²SCAN+rVV10": 448.0, "optB88-vdW": 323.0}, {"member": "Ir(111)", "note": "None up to 923 K in RPBE. With shared crowding, none. At 325 °C rev-vdW-DF2 favours solid C after Ir(EtCp)(chd), by 0.67 eV an atom; and IrO2 after O3, by 0.97 eV an atom. The model keeps such atoms on top, for another dose to remove, so a real film may be less pure, or that solid. The precursor's carbon has no sink in the model's main runs, so any that stays shuts the face, and limits the growth by assumption. A lack of deposition by the precursor alone, or a window's upper end, is therefore no sign that it's stable. In the other limit, if its carbon can also become graphite with no barrier, which may be too easy, the precursor alone first goes on depositing at 350 °C in rev-vdW-DF2. Only bare C atoms and chains become graphite, so any other fragments can jam the face, and delay that by over 100 K. IrO2 or IrO3 leaves as fast as its vapour pressure in the model allows at 325 to 350 and 425 to 650 °C in rev-vdW-DF2; 500 to 650 °C in r²SCAN+rVV10; 325 to 650 °C in optB88-vdW. That rate is an upper bound, and the pressure can be several powers of ten off, so any etching, onset or end of growth there is unsure. Up to 400 °C the film is etched as IrO3 in only some functionals (400 °C in rev-vdW-DF2; 400 °C in optB88-vdW; 50 to 400 °C in RPBE), so that may be their error. At 50 °C that gas's vapour pressure is about 1e-21 Pa in rev-vdW-DF2, 1e-30 Pa in r²SCAN+rVV10, 1e-22 Pa in optB88-vdW and 1e2 Pa in RPBE.", "rev-vdW-DF2": 523.0, "r²SCAN+rVV10": 498.0, "optB88-vdW": 498.0}, {"member": "Ir(211)", "note": "Perhaps lower in RPBE. With shared crowding, 498 K. The cycles already deposit from 373 K in optB88-vdW (solid C), and only the favouring of that solid keeps this from counting. How much of it would form wasn't calculated. At 275 °C rev-vdW-DF2 favours solid C after Ir(EtCp)(chd), by 0.83 eV an atom; and IrO2 after O3, by 1.11 eV an atom. The model keeps such atoms on top, for another dose to remove, so a real film may be less pure, or that solid. At 575 °C in r²SCAN+rVV10; 150 °C in optB88-vdW the deposit rises in step with the precursor's dose, though the precursor alone deposits almost nothing. That run has only the shared steps, and may crowd the precursor's own O, N or Si differently, so either result may be false. In the model all sites are alike, and each fragment and top has the best place that was found, so on this face every site can act as the step's edge, and the terraces have no paths of their own. As the precursor lands, a ligand already lets go of much of its hold on the metal, so its binding includes that, and its first barriers aren't those of the whole molecule. Whether a search finds such a form is partly chance, and can make similar precursors' binding differ by over 2 eV. The precursor's carbon has no sink in the model's main runs, so any that stays shuts the face, and limits the growth by assumption. A lack of deposition by the precursor alone, or a window's upper end, is therefore no sign that it's stable. In the other limit, if its carbon can also become graphite with no barrier, which may be too easy, the precursor alone first goes on depositing at 50 °C in rev-vdW-DF2. Only bare C atoms and chains become graphite, so any other fragments can jam the face, and delay that by over 100 K. IrO2 or IrO3 leaves as fast as its vapour pressure in the model allows at 325 and 400 to 650 °C in rev-vdW-DF2; 500 to 650 °C in r²SCAN+rVV10; 325 to 650 °C in optB88-vdW; 75 °C in RPBE. That rate is an upper bound, and the pressure can be several powers of ten off, so any etching, onset or end of growth there is unsure. Growth counts as self-limited at 175 to 400 °C in optB88-vdW, though it's unlimited at a lower temperature. Only thresholds tell the two apart, so it may still rise in step with the dose. Up to 400 °C the film is etched as IrO3 in only some functionals (400 °C in rev-vdW-DF2; 75 to 400 °C in RPBE), so that may be their error. At 75 °C that gas's vapour pressure is about 1e-19 Pa in rev-vdW-DF2, 1e-27 Pa in r²SCAN+rVV10, 1e-20 Pa in optB88-vdW and 1e2 Pa in RPBE.", "rev-vdW-DF2": 448.0, "r²SCAN+rVV10": 648.0, "optB88-vdW": 423.0, "RPBE": 323.0}], "agreement": {"margin": 25.0, "all methods but RPBE": {"on_each_member's_sign": {"agree": 3, "disagree": 0}, "on_each_pair's_order": {"agree": 2, "disagree": 1}}, "all methods": {"on_each_member's_sign": {"agree": 3, "disagree": 0}, "on_each_pair's_order": {"agree": 2, "disagree": 1}}, "r²SCAN+rVV10 against rev-vdW-DF2": {"on_each_member's_sign": {"agree": 3, "disagree": 0}, "on_each_pair's_order": {"agree": 2, "disagree": 1}, "mean_difference": 100.0, "mean_absolute_difference_as_percent_of_the_mean_size": 27.0, "mean_absolute_difference_in_changes_between_members_as_percent_of_their_mean_size": 112.5}, "optB88-vdW against rev-vdW-DF2": {"on_each_member's_sign": {"agree": 3, "disagree": 0}, "on_each_pair's_order": {"agree": 3, "disagree": 0}, "mean_difference": -16.7, "mean_absolute_difference_as_percent_of_the_mean_size": 3.9, "mean_absolute_difference_in_changes_between_members_as_percent_of_their_mean_size": 12.5}}}, {"quantity": "the lowest temperature at which one dose of the precursor by itself leaves a C atom a nm² in broken ligands, in K", "methods_and_checks": ["Our own mean-field simulations of thermal ALD on one face of the film, every 25 °C from 50 to 650 °C, with rate constants from plane-wave DFT: rev-vdW-DF2's structures and vibrations, and each functional's single points. Doses are 10 Pa of the precursor for 2 s and 100 Pa of each co-reactant for 10 s. optB88-vdW is close kin to rev-vdW-DF2, and RPBE has no dispersion, which can give a molecule a false barrier to landing. The model has only the film's own surface and buries free carbon only where a quantity says so, so it can miss the decomposition that ends a real window. It assumes that by-products never return, so that an uphill cycle can run, that a dose of Si or B limits itself, and that just one layer of a compound film can react in a cycle, and mixes freely. It also assumes that H and a co-reactant's own species don't crowd the precursor's, though in DFT's layers they do. Many windows rest on that, so a note gives rev-vdW-DF2's value with shared crowding where it differs. Each cycle has its own list of steps, whose choice can change a carbon-bearing precursor's growth hundreds of times, and decide whether there is any. A full layer can jam, since a step's products need their whole size in it, which can give a false lack of growth. Growth can be very sensitive to those sizes: making one residue 7% smaller cut one cycle's a hundredfold, and giving fragments that differ only in H their own sizes, in place of one, moved some onsets by over 200 K, in several functionals alike. Growth counts as the film's where it's near its composition, the precursor doesn't go on depositing with its residues, and no one foreign solid stays favoured, with over one atom a nm² of its foreign elements on the face, through all the doses (in unlimited growth, the precursor's) of the last cycle, or of most of the last ones where they swing. One usually is after some dose, so a real film may be impure. Growth doesn't count as self-limited where a longer dose of the precursor, or of a co-reactant with Al or Zn, was found to raise the deposit steeply, to several layers. All four functionals put every checked deposition from a halide, a carbonyl or RuO4 too far uphill, by about half of its enthalpy's mean size, so a lack of growth, or etching, may be false even where they agree. This model missed our pass mark against published processes (70% of each outcome right, and temperatures within 50 K, better than guessing their median and 75% in order). So did an earlier version, whose cases guided its changes. It ran at its own doses, on flat faces, and is fitted to no case, but wasn't built blind to any. Growth counted, self-limited or not, at any temperature that the paper tried, unless one foreign solid stayed favoured. The figures are rev-vdW-DF2's. Its new cases are too few for a pass. Of 6 processes that grew the metal, it grew it in 3, but all of those are just old cases with one more dose. In 6 that grew an oxide or a nitride, it grew no metal, but nothing else either. For 7 precursors, its temperatures of decomposition were a mean 219 K from the published ones (42% of the absolute temperature; +162 K with its sign), or 120 K (23%; +40 K) if their carbon can become graphite, against 85 K for guessing their median. Many of the published ones are only upper bounds, and one is disputed. On the old cases, which are no test of the changes, it grew the metal in 19 of the 24 that did (RPBE in 4, and rev-vdW-DF2 in 2 if every adsorbate crowds every other), and wrongly in 3 of the 11 that didn't. It was off by 78 K (16%; +58 K) in 18 lowest reported temperatures of growth, against 47 K for guessing, and by 267 K (50%; +255 K) in 8 of decomposition, or 126 K (24%; +37 K) with graphite, against 86 K. Temperatures outside 50 to 650 °C count as those ends, and without graphite 9 of the 15 precursors didn't decompose below 650 °C. Most of the processes that grew the metal burn the ligands of Ru, Rh or Ir, and none confirms the model's growth from a chloride, or of a silicide or an aluminide. The model also missed our pass mark on published processes for Co, Cu, Ni, Pt, W and four nitrides, with no silicide or aluminide among them. They were listed beforehand, but the model was then changed after runs on closely related cycles, and a few weren't calculated. In rev-vdW-DF2 it grew the metal in 13 of 15 that did (7 if every adsorbate crowds every other, and 4 in RPBE), though two of those were only a Cu precursor's own decomposition. The count stayed at 13 until more of nitrogen's steps were added, which made it 14, but that came after these results had been seen, so the gain is no test. It grew the metal in just 2 of 12 more that had been set aside as poorer tests. It grew a conducting nitride in 2 of 10 that did, and only from 450 °C. Of 28 that gave an oxide, another nitride or nothing, it wrongly grew the conductor in 11 (4 with that crowding), and nothing in 14. With O₂ or O₃ as the only co-reactant, all 12 processes of Co, Cu, Ni and W really gave oxides, but it gave the metal in 7. It was off by a mean 122 K (23% of the absolute temperature; +89 K with its sign) in 11 lowest reported temperatures of growth, most of all on the nitrides, against 79 K for guessing their median. In 11 temperatures of decomposition, many only bounds and none on Cu or Ni, it was off by 264 K (51%; +264 K), or 135 K (26%; +84 K) with graphite, against 66 K. Those figures count as 650 °C the 2 that didn't grow below that, and the 7 that didn't decompose (1 with graphite)."], "members": [{"member": "Ir(100)", "note": "None up to 923 K in RPBE. Perhaps lower in rev-vdW-DF2, r²SCAN+rVV10 and optB88-vdW. The precursor's carbon has no sink in the model's main runs, so any that stays shuts the face, and limits the growth by assumption. A lack of deposition by the precursor alone, or a window's upper end, is therefore no sign that it's stable. In the other limit, if its carbon can also become graphite with no barrier, which may be too easy, the precursor alone first goes on depositing at 300 °C in rev-vdW-DF2. Only bare C atoms and chains become graphite, so any other fragments can jam the face, and delay that by over 100 K.", "rev-vdW-DF2": 323.0, "r²SCAN+rVV10": 323.0, "optB88-vdW": 323.0}, {"member": "Ir(111)", "note": "None up to 923 K in RPBE. Perhaps lower in rev-vdW-DF2, r²SCAN+rVV10 and optB88-vdW. The precursor's carbon has no sink in the model's main runs, so any that stays shuts the face, and limits the growth by assumption. A lack of deposition by the precursor alone, or a window's upper end, is therefore no sign that it's stable. In the other limit, if its carbon can also become graphite with no barrier, which may be too easy, the precursor alone first goes on depositing at 350 °C in rev-vdW-DF2. Only bare C atoms and chains become graphite, so any other fragments can jam the face, and delay that by over 100 K.", "rev-vdW-DF2": 323.0, "r²SCAN+rVV10": 323.0, "optB88-vdW": 323.0}, {"member": "Ir(211)", "note": "Perhaps lower in rev-vdW-DF2, r²SCAN+rVV10, optB88-vdW and RPBE. At 575 °C in r²SCAN+rVV10; 150 °C in optB88-vdW the deposit rises in step with the precursor's dose, though the precursor alone deposits almost nothing. That run has only the shared steps, and may crowd the precursor's own O, N or Si differently, so either result may be false. In the model all sites are alike, and each fragment and top has the best place that was found, so on this face every site can act as the step's edge, and the terraces have no paths of their own. As the precursor lands, a ligand already lets go of much of its hold on the metal, so its binding includes that, and its first barriers aren't those of the whole molecule. Whether a search finds such a form is partly chance, and can make similar precursors' binding differ by over 2 eV. The precursor's carbon has no sink in the model's main runs, so any that stays shuts the face, and limits the growth by assumption. A lack of deposition by the precursor alone, or a window's upper end, is therefore no sign that it's stable. In the other limit, if its carbon can also become graphite with no barrier, which may be too easy, the precursor alone first goes on depositing at 50 °C in rev-vdW-DF2. Only bare C atoms and chains become graphite, so any other fragments can jam the face, and delay that by over 100 K.", "rev-vdW-DF2": 323.0, "r²SCAN+rVV10": 323.0, "optB88-vdW": 323.0, "RPBE": 323.0}], "agreement": {"margin": 25.0, "all methods but RPBE": {"on_each_member's_sign": {"agree": 3, "disagree": 0}, "on_each_pair's_order": {"agree": 0, "disagree": 0, "too_close_to_tell": 3}}, "all methods": {"on_each_member's_sign": {"agree": 3, "disagree": 0}, "on_each_pair's_order": {"agree": 0, "disagree": 0, "too_close_to_tell": 3}}, "r²SCAN+rVV10 against rev-vdW-DF2": {"on_each_member's_sign": {"agree": 3, "disagree": 0}, "on_each_pair's_order": {"agree": 0, "disagree": 0, "too_close_to_tell": 3}, "mean_difference": 0.0, "mean_absolute_difference_as_percent_of_the_mean_size": 0.0, "mean_absolute_difference_in_changes_between_members_as_percent_of_their_mean_size": null}, "optB88-vdW against rev-vdW-DF2": {"on_each_member's_sign": {"agree": 3, "disagree": 0}, "on_each_pair's_order": {"agree": 0, "disagree": 0, "too_close_to_tell": 3}, "mean_difference": 0.0, "mean_absolute_difference_as_percent_of_the_mean_size": 0.0, "mean_absolute_difference_in_changes_between_members_as_percent_of_their_mean_size": null}}}, {"quantity": "the lowest temperature at which the precursor by itself goes on depositing if its carbon can also become graphite with no barrier, in K", "methods_and_checks": ["Our own mean-field simulations of thermal ALD on one face of the film, every 25 °C from 50 to 650 °C, with rate constants from plane-wave DFT: rev-vdW-DF2's structures and vibrations, and each functional's single points. Doses are 10 Pa of the precursor for 2 s and 100 Pa of each co-reactant for 10 s. optB88-vdW is close kin to rev-vdW-DF2, and RPBE has no dispersion, which can give a molecule a false barrier to landing. The model has only the film's own surface and buries free carbon only where a quantity says so, so it can miss the decomposition that ends a real window. It assumes that by-products never return, so that an uphill cycle can run, that a dose of Si or B limits itself, and that just one layer of a compound film can react in a cycle, and mixes freely. It also assumes that H and a co-reactant's own species don't crowd the precursor's, though in DFT's layers they do. Many windows rest on that, so a note gives rev-vdW-DF2's value with shared crowding where it differs. Each cycle has its own list of steps, whose choice can change a carbon-bearing precursor's growth hundreds of times, and decide whether there is any. A full layer can jam, since a step's products need their whole size in it, which can give a false lack of growth. Growth can be very sensitive to those sizes: making one residue 7% smaller cut one cycle's a hundredfold, and giving fragments that differ only in H their own sizes, in place of one, moved some onsets by over 200 K, in several functionals alike. Growth counts as the film's where it's near its composition, the precursor doesn't go on depositing with its residues, and no one foreign solid stays favoured, with over one atom a nm² of its foreign elements on the face, through all the doses (in unlimited growth, the precursor's) of the last cycle, or of most of the last ones where they swing. One usually is after some dose, so a real film may be impure. Growth doesn't count as self-limited where a longer dose of the precursor, or of a co-reactant with Al or Zn, was found to raise the deposit steeply, to several layers. All four functionals put every checked deposition from a halide, a carbonyl or RuO4 too far uphill, by about half of its enthalpy's mean size, so a lack of growth, or etching, may be false even where they agree. This model missed our pass mark against published processes (70% of each outcome right, and temperatures within 50 K, better than guessing their median and 75% in order). So did an earlier version, whose cases guided its changes. It ran at its own doses, on flat faces, and is fitted to no case, but wasn't built blind to any. Growth counted, self-limited or not, at any temperature that the paper tried, unless one foreign solid stayed favoured. The figures are rev-vdW-DF2's. Its new cases are too few for a pass. Of 6 processes that grew the metal, it grew it in 3, but all of those are just old cases with one more dose. In 6 that grew an oxide or a nitride, it grew no metal, but nothing else either. For 7 precursors, its temperatures of decomposition were a mean 219 K from the published ones (42% of the absolute temperature; +162 K with its sign), or 120 K (23%; +40 K) if their carbon can become graphite, against 85 K for guessing their median. Many of the published ones are only upper bounds, and one is disputed. On the old cases, which are no test of the changes, it grew the metal in 19 of the 24 that did (RPBE in 4, and rev-vdW-DF2 in 2 if every adsorbate crowds every other), and wrongly in 3 of the 11 that didn't. It was off by 78 K (16%; +58 K) in 18 lowest reported temperatures of growth, against 47 K for guessing, and by 267 K (50%; +255 K) in 8 of decomposition, or 126 K (24%; +37 K) with graphite, against 86 K. Temperatures outside 50 to 650 °C count as those ends, and without graphite 9 of the 15 precursors didn't decompose below 650 °C. Most of the processes that grew the metal burn the ligands of Ru, Rh or Ir, and none confirms the model's growth from a chloride, or of a silicide or an aluminide. The model also missed our pass mark on published processes for Co, Cu, Ni, Pt, W and four nitrides, with no silicide or aluminide among them. They were listed beforehand, but the model was then changed after runs on closely related cycles, and a few weren't calculated. In rev-vdW-DF2 it grew the metal in 13 of 15 that did (7 if every adsorbate crowds every other, and 4 in RPBE), though two of those were only a Cu precursor's own decomposition. The count stayed at 13 until more of nitrogen's steps were added, which made it 14, but that came after these results had been seen, so the gain is no test. It grew the metal in just 2 of 12 more that had been set aside as poorer tests. It grew a conducting nitride in 2 of 10 that did, and only from 450 °C. Of 28 that gave an oxide, another nitride or nothing, it wrongly grew the conductor in 11 (4 with that crowding), and nothing in 14. With O₂ or O₃ as the only co-reactant, all 12 processes of Co, Cu, Ni and W really gave oxides, but it gave the metal in 7. It was off by a mean 122 K (23% of the absolute temperature; +89 K with its sign) in 11 lowest reported temperatures of growth, most of all on the nitrides, against 79 K for guessing their median. In 11 temperatures of decomposition, many only bounds and none on Cu or Ni, it was off by 264 K (51%; +264 K), or 135 K (26%; +84 K) with graphite, against 66 K. Those figures count as 650 °C the 2 that didn't grow below that, and the 7 that didn't decompose (1 with graphite)."], "members": [{"member": "Ir(100)", "note": "No temperature can be given in RPBE. The precursor's carbon has no sink in the model's main runs, so any that stays shuts the face, and limits the growth by assumption. A lack of deposition by the precursor alone, or a window's upper end, is therefore no sign that it's stable. In the other limit, if its carbon can also become graphite with no barrier, which may be too easy, the precursor alone first goes on depositing at 300 °C in rev-vdW-DF2. Only bare C atoms and chains become graphite, so any other fragments can jam the face, and delay that by over 100 K.", "rev-vdW-DF2": 573.0, "r²SCAN+rVV10": 623.0, "optB88-vdW": 573.0}, {"member": "Ir(111)", "note": "No temperature can be given in RPBE. The precursor's carbon has no sink in the model's main runs, so any that stays shuts the face, and limits the growth by assumption. A lack of deposition by the precursor alone, or a window's upper end, is therefore no sign that it's stable. In the other limit, if its carbon can also become graphite with no barrier, which may be too easy, the precursor alone first goes on depositing at 350 °C in rev-vdW-DF2. Only bare C atoms and chains become graphite, so any other fragments can jam the face, and delay that by over 100 K.", "rev-vdW-DF2": 623.0, "r²SCAN+rVV10": 673.0, "optB88-vdW": 623.0}, {"member": "Ir(211)", "note": "Perhaps lower in rev-vdW-DF2 and optB88-vdW. At 575 °C in r²SCAN+rVV10; 150 °C in optB88-vdW the deposit rises in step with the precursor's dose, though the precursor alone deposits almost nothing. That run has only the shared steps, and may crowd the precursor's own O, N or Si differently, so either result may be false. In the model all sites are alike, and each fragment and top has the best place that was found, so on this face every site can act as the step's edge, and the terraces have no paths of their own. As the precursor lands, a ligand already lets go of much of its hold on the metal, so its binding includes that, and its first barriers aren't those of the whole molecule. Whether a search finds such a form is partly chance, and can make similar precursors' binding differ by over 2 eV. The precursor's carbon has no sink in the model's main runs, so any that stays shuts the face, and limits the growth by assumption. A lack of deposition by the precursor alone, or a window's upper end, is therefore no sign that it's stable. In the other limit, if its carbon can also become graphite with no barrier, which may be too easy, the precursor alone first goes on depositing at 50 °C in rev-vdW-DF2. Only bare C atoms and chains become graphite, so any other fragments can jam the face, and delay that by over 100 K.", "rev-vdW-DF2": 323.0, "r²SCAN+rVV10": 748.0, "optB88-vdW": 323.0, "RPBE": 398.0}], "agreement": {"margin": 25.0, "all methods but RPBE": {"on_each_member's_sign": {"agree": 3, "disagree": 0}, "on_each_pair's_order": {"agree": 1, "disagree": 2}}, "all methods": {"on_each_member's_sign": {"agree": 3, "disagree": 0}, "on_each_pair's_order": {"agree": 1, "disagree": 2}}, "r²SCAN+rVV10 against rev-vdW-DF2": {"on_each_member's_sign": {"agree": 3, "disagree": 0}, "on_each_pair's_order": {"agree": 1, "disagree": 2}, "mean_difference": 175.0, "mean_absolute_difference_as_percent_of_the_mean_size": 34.6, "mean_absolute_difference_in_changes_between_members_as_percent_of_their_mean_size": 125.0}, "optB88-vdW against rev-vdW-DF2": {"on_each_member's_sign": {"agree": 3, "disagree": 0}, "on_each_pair's_order": {"agree": 3, "disagree": 0}, "mean_difference": 0.0, "mean_absolute_difference_as_percent_of_the_mean_size": 0.0, "mean_absolute_difference_in_changes_between_members_as_percent_of_their_mean_size": 0.0}}}, {"quantity": "the width of the film's window of self-limited growth up to 400 °C, in K (25 for each temperature in it)", "methods_and_checks": ["Our own mean-field simulations of thermal ALD on one face of the film, every 25 °C from 50 to 650 °C, with rate constants from plane-wave DFT: rev-vdW-DF2's structures and vibrations, and each functional's single points. Doses are 10 Pa of the precursor for 2 s and 100 Pa of each co-reactant for 10 s. optB88-vdW is close kin to rev-vdW-DF2, and RPBE has no dispersion, which can give a molecule a false barrier to landing. The model has only the film's own surface and buries free carbon only where a quantity says so, so it can miss the decomposition that ends a real window. It assumes that by-products never return, so that an uphill cycle can run, that a dose of Si or B limits itself, and that just one layer of a compound film can react in a cycle, and mixes freely. It also assumes that H and a co-reactant's own species don't crowd the precursor's, though in DFT's layers they do. Many windows rest on that, so a note gives rev-vdW-DF2's value with shared crowding where it differs. Each cycle has its own list of steps, whose choice can change a carbon-bearing precursor's growth hundreds of times, and decide whether there is any. A full layer can jam, since a step's products need their whole size in it, which can give a false lack of growth. Growth can be very sensitive to those sizes: making one residue 7% smaller cut one cycle's a hundredfold, and giving fragments that differ only in H their own sizes, in place of one, moved some onsets by over 200 K, in several functionals alike. Growth counts as the film's where it's near its composition, the precursor doesn't go on depositing with its residues, and no one foreign solid stays favoured, with over one atom a nm² of its foreign elements on the face, through all the doses (in unlimited growth, the precursor's) of the last cycle, or of most of the last ones where they swing. One usually is after some dose, so a real film may be impure. Growth doesn't count as self-limited where a longer dose of the precursor, or of a co-reactant with Al or Zn, was found to raise the deposit steeply, to several layers. All four functionals put every checked deposition from a halide, a carbonyl or RuO4 too far uphill, by about half of its enthalpy's mean size, so a lack of growth, or etching, may be false even where they agree. This model missed our pass mark against published processes (70% of each outcome right, and temperatures within 50 K, better than guessing their median and 75% in order). So did an earlier version, whose cases guided its changes. It ran at its own doses, on flat faces, and is fitted to no case, but wasn't built blind to any. Growth counted, self-limited or not, at any temperature that the paper tried, unless one foreign solid stayed favoured. The figures are rev-vdW-DF2's. Its new cases are too few for a pass. Of 6 processes that grew the metal, it grew it in 3, but all of those are just old cases with one more dose. In 6 that grew an oxide or a nitride, it grew no metal, but nothing else either. For 7 precursors, its temperatures of decomposition were a mean 219 K from the published ones (42% of the absolute temperature; +162 K with its sign), or 120 K (23%; +40 K) if their carbon can become graphite, against 85 K for guessing their median. Many of the published ones are only upper bounds, and one is disputed. On the old cases, which are no test of the changes, it grew the metal in 19 of the 24 that did (RPBE in 4, and rev-vdW-DF2 in 2 if every adsorbate crowds every other), and wrongly in 3 of the 11 that didn't. It was off by 78 K (16%; +58 K) in 18 lowest reported temperatures of growth, against 47 K for guessing, and by 267 K (50%; +255 K) in 8 of decomposition, or 126 K (24%; +37 K) with graphite, against 86 K. Temperatures outside 50 to 650 °C count as those ends, and without graphite 9 of the 15 precursors didn't decompose below 650 °C. Most of the processes that grew the metal burn the ligands of Ru, Rh or Ir, and none confirms the model's growth from a chloride, or of a silicide or an aluminide. The model also missed our pass mark on published processes for Co, Cu, Ni, Pt, W and four nitrides, with no silicide or aluminide among them. They were listed beforehand, but the model was then changed after runs on closely related cycles, and a few weren't calculated. In rev-vdW-DF2 it grew the metal in 13 of 15 that did (7 if every adsorbate crowds every other, and 4 in RPBE), though two of those were only a Cu precursor's own decomposition. The count stayed at 13 until more of nitrogen's steps were added, which made it 14, but that came after these results had been seen, so the gain is no test. It grew the metal in just 2 of 12 more that had been set aside as poorer tests. It grew a conducting nitride in 2 of 10 that did, and only from 450 °C. Of 28 that gave an oxide, another nitride or nothing, it wrongly grew the conductor in 11 (4 with that crowding), and nothing in 14. With O₂ or O₃ as the only co-reactant, all 12 processes of Co, Cu, Ni and W really gave oxides, but it gave the metal in 7. It was off by a mean 122 K (23% of the absolute temperature; +89 K with its sign) in 11 lowest reported temperatures of growth, most of all on the nitrides, against 79 K for guessing their median. In 11 temperatures of decomposition, many only bounds and none on Cu or Ni, it was off by 264 K (51%; +264 K), or 135 K (26%; +84 K) with graphite, against 66 K. Those figures count as 650 °C the 2 that didn't grow below that, and the 7 that didn't decompose (1 with graphite)."], "members": [{"member": "Ir(100)", "note": "With shared crowding, 250 K. The precursor's own deposition leaves 250 K of rev-vdW-DF2's window if its carbon can also become graphite with no barrier. At 200 °C rev-vdW-DF2 favours solid C after Ir(EtCp)(chd), by 0.35 eV an atom; and IrO2 after O3, by 0.51 eV an atom. The model keeps such atoms on top, for another dose to remove, so a real film may be less pure, or that solid. The precursor's carbon has no sink in the model's main runs, so any that stays shuts the face, and limits the growth by assumption. A lack of deposition by the precursor alone, or a window's upper end, is therefore no sign that it's stable. In the other limit, if its carbon can also become graphite with no barrier, which may be too easy, the precursor alone first goes on depositing at 300 °C in rev-vdW-DF2. Only bare C atoms and chains become graphite, so any other fragments can jam the face, and delay that by over 100 K. IrO2 or IrO3 leaves as fast as its vapour pressure in the model allows at 325 to 650 °C in rev-vdW-DF2; 500 to 650 °C in r²SCAN+rVV10; 350 to 650 °C in optB88-vdW. That rate is an upper bound, and the pressure can be several powers of ten off, so any etching, onset or end of growth there is unsure. At 200 °C in r²SCAN+rVV10 the cycles don't settle, but swing, and their mean is given. Such swings need the model's uniform layer, and may not be real. Up to 400 °C the film is etched as IrO3 in only some functionals (375 to 400 °C in rev-vdW-DF2; 400 °C in optB88-vdW; 50 to 400 °C in RPBE), so that may be their error. At 50 °C that gas's vapour pressure is about 1e-21 Pa in rev-vdW-DF2, 1e-30 Pa in r²SCAN+rVV10, 1e-22 Pa in optB88-vdW and 1e2 Pa in RPBE.", "rev-vdW-DF2": 325.0, "r²SCAN+rVV10": 250.0, "optB88-vdW": 350.0, "RPBE": 0.0}, {"member": "Ir(111)", "note": "With shared crowding, 0 K. The precursor's own deposition leaves 100 K of rev-vdW-DF2's window if its carbon can also become graphite with no barrier. At 325 °C rev-vdW-DF2 favours solid C after Ir(EtCp)(chd), by 0.67 eV an atom; and IrO2 after O3, by 0.97 eV an atom. The model keeps such atoms on top, for another dose to remove, so a real film may be less pure, or that solid. The precursor's carbon has no sink in the model's main runs, so any that stays shuts the face, and limits the growth by assumption. A lack of deposition by the precursor alone, or a window's upper end, is therefore no sign that it's stable. In the other limit, if its carbon can also become graphite with no barrier, which may be too easy, the precursor alone first goes on depositing at 350 °C in rev-vdW-DF2. Only bare C atoms and chains become graphite, so any other fragments can jam the face, and delay that by over 100 K. IrO2 or IrO3 leaves as fast as its vapour pressure in the model allows at 325 to 350 and 425 to 650 °C in rev-vdW-DF2; 500 to 650 °C in r²SCAN+rVV10; 325 to 650 °C in optB88-vdW. That rate is an upper bound, and the pressure can be several powers of ten off, so any etching, onset or end of growth there is unsure. Up to 400 °C the film is etched as IrO3 in only some functionals (400 °C in rev-vdW-DF2; 400 °C in optB88-vdW; 50 to 400 °C in RPBE), so that may be their error. At 50 °C that gas's vapour pressure is about 1e-21 Pa in rev-vdW-DF2, 1e-30 Pa in r²SCAN+rVV10, 1e-22 Pa in optB88-vdW and 1e2 Pa in RPBE.", "rev-vdW-DF2": 150.0, "r²SCAN+rVV10": 200.0, "optB88-vdW": 175.0, "RPBE": 0.0}, {"member": "Ir(211)", "note": "With shared crowding, 125 K. At 275 °C rev-vdW-DF2 favours solid C after Ir(EtCp)(chd), by 0.83 eV an atom; and IrO2 after O3, by 1.11 eV an atom. The model keeps such atoms on top, for another dose to remove, so a real film may be less pure, or that solid. At 575 °C in r²SCAN+rVV10; 150 °C in optB88-vdW the deposit rises in step with the precursor's dose, though the precursor alone deposits almost nothing. That run has only the shared steps, and may crowd the precursor's own O, N or Si differently, so either result may be false. In the model all sites are alike, and each fragment and top has the best place that was found, so on this face every site can act as the step's edge, and the terraces have no paths of their own. As the precursor lands, a ligand already lets go of much of its hold on the metal, so its binding includes that, and its first barriers aren't those of the whole molecule. Whether a search finds such a form is partly chance, and can make similar precursors' binding differ by over 2 eV. The precursor's carbon has no sink in the model's main runs, so any that stays shuts the face, and limits the growth by assumption. A lack of deposition by the precursor alone, or a window's upper end, is therefore no sign that it's stable. In the other limit, if its carbon can also become graphite with no barrier, which may be too easy, the precursor alone first goes on depositing at 50 °C in rev-vdW-DF2. Only bare C atoms and chains become graphite, so any other fragments can jam the face, and delay that by over 100 K. IrO2 or IrO3 leaves as fast as its vapour pressure in the model allows at 325 and 400 to 650 °C in rev-vdW-DF2; 500 to 650 °C in r²SCAN+rVV10; 325 to 650 °C in optB88-vdW; 75 °C in RPBE. That rate is an upper bound, and the pressure can be several powers of ten off, so any etching, onset or end of growth there is unsure. Growth counts as self-limited at 175 to 400 °C in optB88-vdW, though it's unlimited at a lower temperature. Only thresholds tell the two apart, so it may still rise in step with the dose. Up to 400 °C the film is etched as IrO3 in only some functionals (400 °C in rev-vdW-DF2; 75 to 400 °C in RPBE), so that may be their error. At 75 °C that gas's vapour pressure is about 1e-19 Pa in rev-vdW-DF2, 1e-27 Pa in r²SCAN+rVV10, 1e-20 Pa in optB88-vdW and 1e2 Pa in RPBE.", "rev-vdW-DF2": 225.0, "r²SCAN+rVV10": 50.0, "optB88-vdW": 250.0, "RPBE": 0.0}], "agreement": {"margin": 25.0, "all methods but RPBE": {"on_each_member's_sign": {"agree": 3, "disagree": 0}, "on_each_pair's_order": {"agree": 2, "disagree": 1}}, "all methods": {"on_each_member's_sign": {"agree": 0, "disagree": 0, "too_close_to_tell": 3}, "on_each_pair's_order": {"agree": 0, "disagree": 1, "too_close_to_tell": 2}}, "r²SCAN+rVV10 against rev-vdW-DF2": {"on_each_member's_sign": {"agree": 3, "disagree": 0}, "on_each_pair's_order": {"agree": 2, "disagree": 1}, "mean_difference": -66.7, "mean_absolute_difference_as_percent_of_the_mean_size": 42.9, "mean_absolute_difference_in_changes_between_members_as_percent_of_their_mean_size": 128.6}, "optB88-vdW against rev-vdW-DF2": {"on_each_member's_sign": {"agree": 3, "disagree": 0}, "on_each_pair's_order": {"agree": 3, "disagree": 0}, "mean_difference": 25.0, "mean_absolute_difference_as_percent_of_the_mean_size": 10.7, "mean_absolute_difference_in_changes_between_members_as_percent_of_their_mean_size": 0.0}, "RPBE against rev-vdW-DF2": {"on_each_member's_sign": {"agree": 0, "disagree": 0, "too_close_to_tell": 3}, "on_each_pair's_order": {"agree": 0, "disagree": 0, "too_close_to_tell": 3}, "mean_difference": -233.0, "mean_absolute_difference_as_percent_of_the_mean_size": 100.0, "mean_absolute_difference_in_changes_between_members_as_percent_of_their_mean_size": 100.0}}}]}